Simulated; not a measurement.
{"subject": "Diffusion of Cu in place of N, with one N vacancy, along the (11-22) twin boundary of TaN (WC type)", "series": ["Vacancies, alone or with a guest, diffusing along the (11-22) twin boundary of TaN (WC type), in which the moving element changes", "Diffusion of Cu in place of N, with one N vacancy, along grain boundaries of TaN (WC type), in which the boundary changes"], "method": "Plane-wave PAW r²SCAN, at a cutoff of 510 eV, with no spin–orbit coupling, zero-point energy, tunnelling or entropy. The periodic cell has 208 sites and one defect, 9.7 Å from its images. Its size is fixed, as are the atoms at its second boundary, 14.3 Å away. The perfect crystal's cell has 128 sites, and meshes that are about as dense. A learned potential proposed the defect's forms and the hops between them, some of several atoms at once, within about 4.5 Å of the boundary. An optimiser of ours then relaxed on r²SCAN's forces the forms that might be lowest, and the forms and saddles of the lowest routes, aiming at 0.03 eV/Å, on 4 k-points and with a Gaussian smearing of 0.25 eV. Those runs had no spin. It passed by those of the host's hops that the potential, corrected by the case's DFT results, put about 0.3 eV or more under their route's top. For some lesser hop it found only a path that stays under the route's top, and no saddle. Hops in which atoms pass from site to site in a ring round the cell were left out. Each relaxed hop was traced from end to end, in steps that move no atom by more than about 1 Å, so a short one may have no points but its ends and its top. No frequencies were calculated. Each energy is a single point on 24 k-points, with a search for lower electronic states, extrapolated from a smearing of 0.15 eV. There the program solves a few k-points and interpolates to the rest, and the search's trials take a coarser mesh. The other methods are such single points on r²SCAN's deciding structures, on 24 k-points, scaled to their own volume of TaN: PBEsol (480 eV, lengths × 0.9954) and RPBE (480 eV, lengths × 1.0098). Lengths, charges and moments are r²SCAN's. A route is a chain of hops that carries Cu on without end, at least partly along the named direction, and its migration barrier is its highest point over that defect's lowest form. A guest and its vacancy or extra atom travel together, within about half the cell's width, so routes on which they part are left out. Of the host's atoms only N was sent from site to site, so forms and routes with antisites weren't sought, though any that turned up count. They could raise or lower the barrier. Each migration barrier counts from the lowest state in its own cell, so where the boundary binds the mover it can have a higher one than the crystal and still carry more.", "known_errors": "In random cases without a gap, a second search, twice as hard and on another potential, changed the easiest direction's value by 0.03 eV on average (2% of the mean value), and by over 0.1 eV in 4 of 32, and the other direction's by 0.02 eV on average (1% of the mean value), and by over 0.1 eV in 3 of 32. In tests, mostly of metals' grain boundaries, a new search in a cell of about twice the area changed the easiest direction's value by 0.15 eV on average (8% of the mean value), and by over 0.1 eV in 7 of 12, and the other direction's by 0.13 eV on average (6% of the mean value), and by over 0.1 eV in 3 of 11. One ordered boundary or interface at 0 K isn't a real one, which is more disordered and has many routes.", "lab_check": "Too few measurements could be compared to pass or fail our migration barriers in conducting compounds. The mean error of r²SCAN was 1.56 eV for 3 loosely measured activation energies of guests in films of TiN (205% of their size, with all of ours too high). Such measurements disagree widely, and a film may have open gaps between its grains.", "clean_boundary": {"method": "r²SCAN", "crystal": "WC type", "disorientation_deg": 103.69, "energy_J_m2": 2.874, "excess_volume_A": 0.91, "work_of_separation_J_m2": 3.83, "roomiest_hole_radius_A": 2.39, "roomiest_hole_radius_in_the_bulk_A": 1.84, "repeat_in_coincidence_cells": 1, "found_by": "A search of 1,150 trials on interatomic potentials, ranked by the learned PET-MAD, varied the grains' slide, the boundary's number of atoms and its repeat, at the crystal's composition. r²SCAN relaxed the lowest candidates, and this is the lowest of those that ended soundly, or the simplest that ties with it."}, "doubts": ["Some of these results are doubtful; see the notes after them."], "in_the_perfect_crystal": [{"defect": "Cu in place of N, with one N vacancy", "searched": {"PET-MAD": {"starts": 41, "forms": 12, "paths": 85}, "r²SCAN": {"forms": 8, "paths": 3, "further_tops_looked_at": 1}}, "forms": [{"form": "A", "Cu": {"neighbours_A": {"Ta": [2.28, 2.28, 2.32, 2.32, 2.42, 2.42]}, "next_atom_beyond_those_A": 2.84, "Voronoi_volume_A3": 12.5, "from_the_nearest_N_site_A": 0.21, "Bader_charge_e": -1.04}, "emptiest_N_site_before_it_was_emptied": {"neighbours_A": {"Ta": [2.23, 2.23, 2.23, 2.23, 2.23, 2.23]}, "next_atom_beyond_those_A": 2.88, "Voronoi_volume_A3": 10.8}, "nearest_atom_to_that_site_now_A": 2.23, "Cu_to_that_A": 2.73, "over_the_lowest_form_eV": {"r²SCAN": 0.0}}], "main_hops": [{"hop": 1, "between_forms": ["A", "A"], "atoms_that_move_A": [["Cu", 2.53]], "Cu_at_the_top": {"neighbours_A": {"N": [2.06], "Ta": [2.24, 2.25, 2.42, 2.42, 2.42, 2.42]}, "next_atom_beyond_those_A": 3.2, "Voronoi_volume_A3": 12.6, "Bader_charge_e": -1.27, "moment_muB": 0.08}, "top_over_its_two_ends_eV": {"r²SCAN": [0.66, 0.66]}, "top_over_the_lowest_form_eV": {"r²SCAN": 0.66}}, {"hop": 2, "between_forms": ["A", "A"], "atoms_that_move_A": [["N", 2.96]], "N_at_the_top": {"neighbours_A": {"Ta": [2.02, 2.02, 2.34, 2.34, 2.34, 2.34], "N": [2.23]}, "next_atom_beyond_those_A": 2.94, "Voronoi_volume_A3": 11.2, "Bader_charge_e": -1.69, "moment_muB": 0.02}, "top_over_its_two_ends_eV": {"r²SCAN": [3.43, 3.43]}, "top_over_the_lowest_form_eV": {"r²SCAN": 3.43}}], "lowest_route_in_any_direction": {"hops_in_a_repeat": 5, "repeat_A": 2.94, "highest_hop": 2, "migration_barrier_eV": {"r²SCAN": 3.43, "PBEsol": 3.03, "RPBE": 2.99}}}], "structures": {"of": "Cu in place of N, with one N vacancy, at the boundary, relaxed in r²SCAN", "cell_A": [[5.0862, 8.2328, 0.0], [-5.0862, 8.2328, 0.0], [0.0, 0.0, 28.5734]], "boundary_at_z_A": 14.29, "symbols": "Ta Ta Ta Ta Ta Ta Ta Ta Ta Ta Ta Ta Ta Ta Ta Ta N N N N N N N N Ta Ta Ta Ta Ta Ta Ta Ta Ta Ta Ta Ta Ta Ta Ta Ta Ta Ta Ta Ta Ta Ta Ta Ta Ta Ta Ta Ta Ta Ta Ta Ta Ta Ta Ta Ta Ta Ta Ta Ta Ta Ta Ta Ta Ta Ta Ta Ta Ta Ta Ta Ta Ta Ta Ta Ta Ta Ta Ta Ta Ta Ta Ta Ta Ta Ta Ta Ta Ta Ta Ta Ta Ta Ta Ta Ta Ta Ta Ta Ta Ta Ta Ta Ta Ta Ta Ta Ta N N N N N N N N N N N N N N N N N N N N N N N N N N N N N N N N N N N N N N N N N N N N N N N N N N N N N N N N N N N N N N N N N N N N N N N N N N N N N N N N N N N N N N N N N N N N N N Cu", "lowest_form_A": [[1.9, 0.88, 0.98], [4.6, 1.99, 1.97], [0.49, 4.05, 26.61], [3.19, 2.94, 27.6], [1.9, 5.0, 0.98], [4.6, 6.11, 1.97], [0.49, 8.16, 26.61], [3.19, 7.05, 27.6], [1.9, 9.11, 0.98], [4.6, 10.22, 1.97], [0.49, 12.28, 26.61], [3.19, 11.17, 27.6], [1.9, 13.23, 0.98], [4.6, 14.34, 1.97], [0.49, 16.4, 26.61], [3.19, 15.29, 27.6], [2.83, 2.82, 1.04], [2.25, 0.76, 27.53], [2.83, 6.94, 1.04], [2.25, 4.88, 27.53], [2.83, 11.05, 1.04], [2.25, 8.99, 27.53], [2.83, 15.17, 1.04], [2.25, 13.11, 27.53], [2.03, 2.99, 3.03], [4.58, 4.06, 4.06], [2.04, 0.99, 5.09], [4.58, 2.04, 6.12], [2.03, 3.08, 7.15], [4.57, 0.02, 8.17], [2.02, 1.08, 9.22], [4.59, 2.1, 10.24], [2.02, 3.2, 11.28], [4.58, 0.06, 12.29], [1.99, 1.16, 13.32], [3.21, 3.25, 15.27], [0.5, 2.14, 16.2], [3.07, 1.14, 17.31], [0.5, 0.07, 18.32], [3.05, 3.14, 19.37], [0.51, 2.09, 20.39], [3.05, 1.04, 21.42], [0.51, 4.11, 22.45], [3.05, 3.05, 23.48], [0.5, 2.01, 24.52], [3.06, 0.93, 25.54], [2.03, 7.1, 3.03], [4.58, 8.18, 4.06], [2.04, 5.1, 5.09], [4.58, 6.15, 6.12], [2.04, 7.2, 7.15], [4.58, 4.12, 8.18], [2.03, 5.17, 9.2], [4.58, 6.19, 10.22], [2.02, 7.28, 11.24], [4.63, 4.13, 12.34], [1.93, 5.26, 13.31], [3.17, 7.36, 15.26], [0.5, 6.24, 16.24], [3.07, 5.25, 17.31], [0.5, 4.17, 18.32], [3.05, 7.26, 19.36], [0.51, 6.2, 20.39], [3.05, 5.15, 21.42], [0.51, 8.22, 22.45], [3.05, 7.17, 23.48], [0.5, 6.13, 24.52], [3.06, 5.05, 25.54], [2.03, 11.22, 3.03], [4.58, 12.3, 4.06], [2.04, 9.22, 5.09], [4.58, 10.27, 6.12], [2.04, 11.31, 7.15], [4.58, 8.25, 8.19], [2.05, 9.3, 9.21], [4.58, 10.34, 10.32], [2.06, 11.4, 11.31], [4.56, 8.13, 12.32], [1.9, 9.37, 13.31], [3.2, 11.58, 15.14], [0.5, 10.38, 16.24], [3.06, 9.39, 17.28], [0.51, 8.3, 18.33], [3.05, 11.37, 19.36], [0.51, 10.32, 20.39], [3.05, 9.27, 21.42], [0.51, 12.34, 22.45], [3.05, 11.29, 23.48], [0.5, 10.24, 24.52], [3.06, 9.17, 25.54], [2.03, 15.34, 3.03], [4.58, 16.41, 4.05], [2.04, 13.33, 5.09], [4.58, 14.38, 6.12], [2.03, 15.43, 7.15], [4.58, 12.36, 8.19], [2.04, 13.41, 9.21], [4.58, 14.46, 10.21], [2.02, 15.52, 11.25], [4.52, 12.66, 12.44], [1.89, 13.63, 13.37], [3.19, 15.59, 15.26], [0.5, 14.5, 16.24], [3.06, 13.48, 17.31], [0.5, 12.42, 18.33], [3.05, 15.49, 19.37], [0.51, 14.44, 20.39], [3.05, 13.39, 21.42], [0.51, 16.45, 22.45], [3.05, 15.4, 23.48], [0.5, 14.36, 24.52], [3.06, 13.28, 25.54], [0.36, 3.98, 2.12], [2.88, 0.92, 3.01], [0.33, 2.0, 4.06], [2.88, 3.04, 5.09], [0.34, 4.09, 6.12], [2.88, 1.03, 7.15], [0.34, 2.07, 8.2], [2.88, 3.12, 9.21], [0.31, 0.04, 10.26], [2.89, 1.14, 11.28], [2.87, 3.32, 13.24], [2.3, 1.3, 15.33], [4.73, 0.14, 16.4], [2.21, 3.2, 17.27], [4.76, 2.13, 18.33], [2.2, 1.08, 19.36], [4.75, 0.03, 20.39], [2.2, 3.1, 21.42], [4.75, 2.04, 22.45], [2.2, 0.99, 23.48], [4.76, 4.06, 24.52], [2.2, 2.98, 25.57], [4.72, 1.93, 26.45], [0.36, 8.1, 2.12], [2.88, 5.04, 3.01], [0.33, 6.12, 4.05], [2.88, 7.16, 5.09], [0.34, 8.21, 6.12], [2.88, 5.14, 7.14], [0.34, 6.19, 8.17], [2.88, 7.24, 9.19], [0.33, 4.18, 10.24], [2.88, 5.22, 11.28], [0.35, 6.32, 12.15], [2.81, 7.37, 13.24], [2.26, 5.41, 15.33], [4.73, 4.27, 16.4], [2.21, 7.33, 17.28], [4.76, 6.25, 18.33], [2.2, 5.2, 19.36], [4.75, 4.15, 20.4], [2.2, 7.21, 21.42], [4.75, 6.16, 22.45], [2.2, 5.11, 23.48], [4.76, 8.18, 24.52], [2.2, 7.1, 25.57], [4.72, 6.05, 26.45], [0.36, 12.22, 2.12], [2.88, 9.15, 3.01], [0.33, 10.23, 4.05], [2.88, 11.27, 5.09], [0.34, 12.32, 6.12], [2.89, 9.26, 7.15], [0.34, 10.3, 8.18], [2.89, 11.35, 9.23], [0.33, 8.29, 10.22], [2.88, 9.32, 11.28], [0.38, 10.39, 12.16], [2.24, 9.57, 15.3], [4.72, 8.39, 16.39], [2.19, 11.44, 17.28], [4.76, 10.36, 18.31], [2.21, 9.32, 19.36], [4.75, 8.26, 20.39], [2.2, 11.33, 21.42], [4.75, 10.28, 22.45], [2.2, 9.22, 23.48], [4.76, 12.3, 24.52], [2.2, 11.22, 25.57], [4.72, 10.16, 26.45], [0.36, 16.33, 2.12], [2.88, 13.27, 3.01], [0.33, 14.35, 4.05], [2.88, 15.39, 5.09], [0.34, 16.44, 6.12], [2.88, 13.37, 7.15], [0.34, 14.42, 8.17], [2.87, 15.48, 9.2], [0.34, 12.38, 10.25], [2.86, 13.5, 11.28], [0.35, 14.48, 12.15], [2.87, 15.67, 13.23], [2.26, 13.64, 15.36], [4.72, 12.48, 16.38], [2.2, 15.56, 17.29], [4.76, 14.47, 18.33], [2.2, 13.43, 19.37], [4.75, 12.38, 20.39], [2.2, 15.44, 21.42], [4.75, 14.39, 22.45], [2.2, 13.34, 23.48], [4.76, 16.41, 24.52], [2.2, 15.33, 25.57], [4.72, 14.28, 26.45], [-0.33, 2.15, 13.46]], "top_of_the_easiest_route_A": [[1.9, 0.88, 0.98], [4.6, 1.99, 1.97], [0.49, 4.05, 26.61], [3.19, 2.94, 27.6], [1.9, 5.0, 0.98], [4.6, 6.11, 1.97], [0.49, 8.16, 26.61], [3.19, 7.05, 27.6], [1.9, 9.11, 0.98], [4.6, 10.22, 1.97], [0.49, 12.28, 26.61], [3.19, 11.17, 27.6], [1.9, 13.23, 0.98], [4.6, 14.34, 1.97], [0.49, 16.4, 26.61], [3.19, 15.29, 27.6], [2.83, 2.82, 1.04], [2.25, 0.76, 27.53], [2.83, 6.94, 1.04], [2.25, 4.88, 27.53], [2.83, 11.05, 1.04], [2.25, 8.99, 27.53], [2.83, 15.17, 1.04], [2.25, 13.11, 27.53], [2.03, 2.99, 3.03], [4.59, 4.07, 4.05], [2.05, 0.99, 5.09], [4.59, 2.04, 6.11], [2.05, 3.09, 7.14], [4.59, 0.02, 8.18], [2.05, 1.08, 9.18], [4.6, 2.06, 10.28], [2.06, 3.19, 11.21], [4.73, -0.55, 13.1], [1.65, 1.42, 13.48], [3.17, 3.28, 15.29], [0.48, 2.13, 16.3], [3.05, 1.12, 17.32], [0.49, 0.04, 18.35], [3.04, 3.13, 19.38], [0.5, 2.08, 20.4], [3.04, 1.03, 21.43], [0.5, 4.1, 22.46], [3.04, 3.05, 23.49], [0.5, 2.01, 24.52], [3.06, 0.93, 25.55], [2.03, 7.11, 3.03], [4.59, 8.18, 4.05], [2.04, 5.11, 5.08], [4.59, 6.16, 6.11], [2.04, 7.21, 7.14], [4.59, 4.13, 8.18], [2.05, 5.2, 9.18], [4.61, 6.25, 10.2], [2.02, 7.3, 11.24], [4.54, 4.32, 12.26], [1.98, 5.28, 13.33], [3.17, 7.36, 15.25], [0.48, 6.26, 16.2], [3.05, 5.25, 17.33], [0.49, 4.18, 18.34], [3.03, 7.24, 19.38], [0.5, 6.19, 20.4], [3.04, 5.14, 21.43], [0.5, 8.21, 22.46], [3.04, 7.16, 23.49], [0.5, 6.12, 24.52], [3.06, 5.05, 25.55], [2.03, 11.22, 3.03], [4.59, 12.3, 4.05], [2.04, 9.23, 5.09], [4.58, 10.28, 6.11], [2.04, 11.33, 7.15], [4.59, 8.26, 8.17], [2.04, 9.31, 9.2], [4.6, 10.34, 10.22], [2.03, 11.42, 11.28], [4.61, 8.24, 12.3], [2.03, 9.38, 13.34], [3.21, 11.45, 15.27], [0.49, 10.33, 16.21], [3.06, 9.35, 17.33], [0.48, 8.28, 18.33], [3.04, 11.36, 19.38], [0.5, 10.3, 20.4], [3.04, 9.26, 21.43], [0.5, 12.33, 22.46], [3.04, 11.28, 23.49], [0.5, 10.24, 24.52], [3.06, 9.16, 25.55], [2.03, 15.34, 3.03], [4.59, 16.42, 4.05], [2.04, 13.34, 5.09], [4.58, 14.4, 6.11], [2.04, 15.44, 7.15], [4.58, 12.38, 8.17], [2.05, 13.43, 9.22], [4.59, 14.48, 10.26], [2.12, 15.58, 11.42], [4.6, 12.4, 12.31], [1.85, 13.46, 13.32], [3.02, 15.59, 15.21], [0.47, 14.46, 16.26], [3.04, 13.47, 17.31], [0.49, 12.39, 18.34], [3.04, 15.47, 19.38], [0.5, 14.42, 20.4], [3.04, 13.38, 21.43], [0.5, 16.45, 22.46], [3.04, 15.4, 23.49], [0.5, 14.36, 24.52], [3.06, 13.28, 25.55], [0.36, 3.99, 2.12], [2.89, 0.92, 3.0], [0.33, 2.0, 4.05], [2.89, 3.05, 5.08], [0.35, 4.1, 6.11], [2.89, 1.04, 7.13], [0.35, 2.09, 8.16], [2.91, 3.14, 9.18], [0.38, 0.07, 10.24], [0.35, 2.22, 12.14], [2.85, 3.34, 13.21], [2.23, 1.26, 15.4], [4.69, 0.13, 16.39], [2.19, 3.2, 17.3], [4.75, 2.11, 18.33], [2.19, 1.07, 19.38], [4.74, 0.02, 20.4], [2.19, 3.09, 21.43], [4.74, 2.04, 22.46], [2.2, 0.98, 23.49], [4.76, 4.06, 24.52], [2.2, 2.98, 25.57], [4.72, 1.93, 26.45], [0.36, 8.1, 2.12], [2.89, 5.04, 3.0], [0.33, 6.12, 4.05], [2.89, 7.16, 5.08], [0.35, 8.22, 6.11], [2.9, 5.15, 7.14], [0.34, 6.2, 8.17], [2.89, 7.26, 9.18], [0.34, 4.17, 10.21], [2.89, 5.28, 11.21], [0.45, 6.12, 12.14], [2.9, 7.36, 13.2], [2.26, 5.39, 15.36], [4.72, 4.23, 16.41], [2.18, 7.3, 17.28], [4.74, 6.22, 18.35], [2.19, 5.19, 19.38], [4.74, 4.13, 20.4], [2.19, 7.2, 21.43], [4.74, 6.15, 22.46], [2.2, 5.1, 23.49], [4.76, 8.18, 24.52], [2.2, 7.1, 25.57], [4.72, 6.04, 26.45], [0.36, 12.22, 2.12], [2.89, 9.16, 3.0], [0.33, 10.24, 4.05], [2.89, 11.28, 5.09], [0.35, 12.33, 6.12], [2.89, 9.27, 7.14], [0.35, 10.31, 8.19], [2.89, 11.37, 9.2], [0.37, 8.3, 10.14], [2.9, 9.35, 11.29], [2.88, 11.56, 13.24], [2.33, 9.51, 15.35], [4.72, 8.35, 16.42], [2.19, 11.42, 17.28], [4.75, 10.35, 18.35], [2.19, 9.3, 19.38], [4.74, 8.25, 20.41], [2.19, 11.32, 21.43], [4.74, 10.27, 22.46], [2.2, 9.22, 23.49], [4.76, 12.29, 24.52], [2.2, 11.21, 25.57], [4.72, 10.16, 26.45], [0.36, 16.34, 2.12], [2.88, 13.27, 3.0], [0.33, 14.35, 4.05], [2.89, 15.4, 5.09], [0.35, 16.45, 6.11], [2.89, 13.38, 7.15], [0.36, 14.43, 8.17], [2.89, 15.5, 9.25], [0.34, 12.42, 10.22], [2.89, 13.48, 11.29], [0.4, 14.53, 12.12], [3.16, 17.02, 12.59], [2.2, 13.6, 15.34], [4.72, 12.5, 16.39], [2.19, 15.52, 17.33], [4.74, 14.47, 18.33], [2.19, 13.41, 19.38], [4.74, 12.37, 20.4], [2.19, 15.43, 21.44], [4.74, 14.39, 22.46], [2.2, 13.33, 23.49], [4.76, 16.41, 24.52], [2.2, 15.33, 25.57], [4.72, 14.28, 26.45], [4.86, 2.12, 13.46]]}, "notes_on_the_results": {"doubts": ["The migration barrier in the easiest direction may be too high, as a route that might be lower wasn't finished.", "The migration barrier along [1-100] may be too high, as a route that might be lower wasn't finished.", "The migration barrier along [11-2-3] may be too high, as a route that might be lower wasn't finished."]}, "run_times": ["search for forms and paths on the learned potential PET-MAD, 2 runs (207 atoms): 48 to 8,373 s each on 16 vCPUs (AMD EPYC, Intel Xeon).", "r²SCAN relaxations of forms, paths and saddles in the DFT code, 99 runs (207 atoms): 361 to 10,326 s each on 16 vCPUs (AMD EPYC, AMD EPYC 9755, Intel Xeon).", "search for forms and paths on the learned potential PET-MAD, 19 runs (127 to 207 atoms): 30 to 2,598 s each on 8 vCPUs (AMD EPYC, Intel Xeon).", "r²SCAN relaxations of forms, paths and saddles in the DFT code (207 atoms): 26,634 s on 32 vCPUs (Intel Xeon).", "r²SCAN single point, with a search for lower electronic states, in the DFT code, 4 runs (127 to 207 atoms): 49 to 325 s each on one H200.", "r²SCAN single point, with a search for lower electronic states, in the DFT code, 12 runs (207 atoms): 182 to 369 s each on one H100.", "PBEsol stresses of the perfect crystal, for its lattice, in the DFT code (2 atoms): 7 s on 16 vCPUs (AMD EPYC).", "PBEsol single point, with a search for lower electronic states, in the DFT code, 3 runs (127 to 207 atoms): 26 to 40 s each on one H200.", "PBEsol single point, with a search for lower electronic states, in the DFT code, 2 runs (207 atoms): 41 to 44 s each on one H100.", "RPBE stresses of the perfect crystal, for its lattice, in the DFT code (2 atoms): 10 s on 16 vCPUs (AMD EPYC).", "RPBE single point, with a search for lower electronic states, in the DFT code, 3 runs (127 to 207 atoms): 31 to 40 s each on one H200.", "RPBE single point, with a search for lower electronic states, in the DFT code, 2 runs (207 atoms): 41 to 46 s each on one H100.", "r²SCAN single point, with a search for lower electronic states, in the DFT code, 2 runs (128 to 208 atoms): 491 to 5,314 s each on 16 vCPUs (AMD EPYC).", "PBEsol single point, with a search for lower electronic states, in the DFT code, 2 runs (128 to 208 atoms): 308 to 922 s each on 16 vCPUs (AMD EPYC).", "RPBE single point, with a search for lower electronic states, in the DFT code, 2 runs (128 to 208 atoms): 261 to 1,080 s each on 16 vCPUs (AMD EPYC).", "r²SCAN relaxations of forms, paths and saddles in the DFT code, 11 runs (127 atoms): 580 to 2,914 s each on 8 vCPUs (AMD EPYC, Intel Xeon)."]}